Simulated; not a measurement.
{"formula": "Ti13Rh8Al9", "space_group": "R3m", "property": "Bader charges", "method": {"name": "r²SCAN, with Bader's analysis of the density", "program": "our DFT code", "known_error": "In our tests on over 100 crystals, our DFT code's and VASP's mean charges of an element differed by 0.01 e in the median, and by about 0.3 e at most, in perchlorates, where our DFT code's match a calculation with all the electrons."}, "notes": ["Sites are numbered by element in the order of the structure's list, and are given only where an element's atoms differ by 0.05 e or more.", "A Bader charge is not an oxidation state: in a salt it's usually smaller, and in an alloy it also counts how the atoms share the space.", "Our own script averages the atoms' charges, and gives any maximum of the density on a bond between two like atoms of a non-metal or metalloid to those atoms.", "Electrons between the atoms, as in an electride, count as an atom's unless the density has a maximum there.", "The remaining notes are on the crystal's structure and ground state.", "r²SCAN can give a metal moments that are too large, or that the real one lacks, and can choose the wrong order."], "caution": "The crystal's structure or ground state is in some doubt; see the notes after the results.", "structure": {"cell": {"a": 8.664, "c": 21.33}, "sites": [["Ti", "3a", 0, 0, 0], ["Ti", "9b", 0.1239, 0.8761, 0.341], ["Ti", "9b", 0.1408, 0.8592, 0.6925], ["Ti", "9b", 0.1707, 0.8293, 0.8299], ["Ti", "9b", 0.1998, 0.8002, 0.2175], ["Rh", "3a", 0, 0, 0.1223], ["Rh", "3a", 0, 0, 0.6258], ["Rh", "9b", 0.1651, 0.8349, 0.9551], ["Rh", "9b", 0.1687, 0.8313, 0.4566], ["Al", "3a", 0, 0, 0.2414], ["Al", "3a", 0, 0, 0.4517], ["Al", "3a", 0, 0, 0.7768], ["Al", "9b", 0.1597, 0.8403, 0.0829], ["Al", "9b", 0.2096, 0.7904, 0.57]], "relaxed_in": "r²SCAN", "starting_structure": "a guess, made by putting other elements into another crystal's structure, and relaxing or resizing it with learned potentials"}, "values": {"mean_charges_e": {"Ti": 1.23, "Rh": -3.35, "Al": 1.21}, "charges_of_unlike_sites_e": {"Ti1": 1.3, "Ti2": 1.19, "Ti3": 1.15, "Ti4": 1.32, "Ti5": 1.22, "Rh1": -3.37, "Rh2": -2.53, "Rh3": -3.33, "Rh4": -3.64, "Al1": 1.05, "Al2": 1.24, "Al3": 1.4, "Al4": 1.11, "Al5": 1.29}, "mean_basin_volumes_Å3": {"Ti": 11.2, "Rh": 28.8, "Al": 9.6}}, "ground_state": {"method": "r²SCAN", "program": "our DFT code", "energy_above_hull_meV_per_atom": 0, "magnetic_order": "ferrimagnetic", "kind_of_order_is_decided_in_this_method": false}, "notes_on_the_results": {"notes": ["The remaining notes are on the crystal's structure and ground state.", "The magnetic order is undecided, since the lowest states are too close to rank with confidence.", "In its magnetic order, a distortion shifts atoms by up to 0.01 Å, which is averaged out in the structure that is given."]}, "run_times": {"this_property": ["Our DFT code, r²SCAN single point with Bader charges (30 atoms, 6×6×6 k-mesh, spin-polarised): 6.8 min on 16 vCPUs (Intel Xeon)."]}}